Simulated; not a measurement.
{"formula": "Tm3AuO6", "space_group": "P-1", "property": "Bader charges", "method": {"name": "r²SCAN, with Bader's analysis of the density", "program": "our DFT code", "known_error": "In our tests on ten compounds of lanthanides with 4f in the core, our DFT code's charge on the lanthanide was 0.03 to 0.08 e higher than VASP's, and no other element's differed by more."}, "notes": ["Sites are numbered by element in the order of the structure's list, and are given only where an element's atoms differ by 0.05 e or more.", "A Bader charge is not an oxidation state: in a salt it's usually smaller, and in an alloy it also counts how the atoms share the space.", "Our own script averages the atoms' charges, and gives any maximum of the density on a bond between two like atoms of a non-metal or metalloid to those atoms.", "The values leave out spin–orbit coupling.", "The remaining notes are on the crystal's structure and ground state.", "Tm is calculated as trivalent, with its 4f electrons held in the core, so their moment and levels are left out. Its PAW file is pslibrary's, regenerated with an added f projector that was set by agreement with VASP.", "Tm's empty 4f level may really lie below the conduction band, and narrow the gap.", "The gap in r²SCAN is usually too narrow, unless a real 4f level lies inside it.", "The ground state's values with spin–orbit coupling are our DFT code's without it, plus the changes that VASP finds in r²SCAN, since our DFT code can't add it with our PAW files that hold 4f electrons in the core."], "structure": {"cell": {"a": 3.491, "b": 5.457, "c": 6.934, "alpha": 89.6, "beta": 77.24, "gamma": 88.76}, "sites": [["Tm", "1a", 0, 0, 0], ["Tm", "2i", 0.3876, 0.5316, 0.263], ["Au", "1b", 0, 0, 0.5], ["O", "2i", 0.1286, 0.2008, 0.7154], ["O", "2i", 0.1679, 0.68, 0.6049], ["O", "2i", 0.4763, 0.2561, 0.0314]], "relaxed_in": "r²SCAN", "starting_structure": "a guess, made by putting other elements into another crystal's structure, and relaxing or resizing it with learned potentials"}, "values": {"mean_charges_e": {"Tm": 2.2, "Au": 1.13, "O": -1.29}, "charges_of_unlike_sites_e": {"O1": -1.21, "O2": -1.22, "O3": -1.44}, "mean_basin_volumes_Å3": {"Tm": 12.1, "Au": 16.9, "O": 12.6}}, "ground_state": {"method": "r²SCAN", "program": "our DFT code", "energy_above_hull_meV_per_atom": 0, "magnetic_order_without_4f_moments": "none"}, "run_times": {"this_property": ["Our DFT code, r²SCAN single point with Bader charges (10 atoms, 330 k-points): 14 s on 16 vCPUs (Intel Xeon)."]}}